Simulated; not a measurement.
{"formula": "Sr2Ni2Ag", "space_group": "Immm", "property": "plasma frequency and Fermi velocity", "method": {"name": "r²SCAN", "program": "The DFT code and BoltzTraP2 26.3.1", "known_error": "In our tests on 28 metals, its plasma frequencies missed the measured ones by 13% in the median and were mostly too high, most of all in the magnets Fe and FeSn, at 1.7 and 2.6 times the measured."}, "notes": ["BoltzTraP2 interpolated the bands from 308 irreducible k-points. The sums over the Fermi surface are at 300 K, without spin–orbit coupling. The plasma frequency is Drude's, unscreened. All electrons are taken to have one mean free path λ, which isn't calculated. Correlations that make electrons heavier are left out."], "structure": {"cell": {"a": 4.495, "b": 5.38, "c": 9.141}, "sites": [["Sr", "4i", 0, 0, 0.3008], ["Ni", "4g", 0, 0.274, 0], ["Ag", "2b", 0, 0.5, 0.5]], "relaxed_in": "r²SCAN", "starting_structure": "a guess, made by putting other elements into a structure that a learned potential had relaxed, and scaling its cell"}, "values": {"plasma_frequency_eV": 3.58, "rms_fermi_velocity_1e5_m_per_s": 4.83, "resistivity_times_mean_free_path_1e-16_ohm_m2": 19.8, "lowest_plasma_frequency_eV": 3.12, "highest_plasma_frequency_eV": 4.23, "resistivity_times_mean_free_path_along_best_axis_1e-16_ohm_m2": 14.9, "resistivity_times_mean_free_path_along_worst_axis_1e-16_ohm_m2": 27.4}, "ground_state": {"method": "r²SCAN", "program": "dft", "energy_above_hull_meV_per_atom": 139, "magnetic_order": "none"}, "notes_on_the_results": {"notes": ["The plasma frequency is 4.23 eV along b, 3.30 along a and 3.12 along c, with a root mean square of 3.58. On their own k-mesh, these sums have 0.47 states per eV and atom at the Fermi level.", "The resistivity times λ is 14.9 × 10⁻¹⁶ Ω m² along b, 21.0 along a and 27.4 along c, with a harmonic mean of 19.8."]}, "run_times": {"this_property": ["r²SCAN single point with band energies, 3 runs (5 atoms, 432 k-points): from 15 s (bands at 132 k-points) to 30 s (bands at 308 k-points) on 4 vCPUs (AMD EPYC), summing to 67 s.", "BoltzTraP2, band interpolation and Boltzmann transport, 2 runs (5 atoms, 4 bands): 5 s (308 irreducible k-points) and 6 s (132 irreducible k-points) on 4 vCPUs (AMD EPYC).", "Together these used 5.2 vCPU-minutes."]}}